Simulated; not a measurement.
{"property": "nucleation of a metal on a surface: a small cluster, flat against heaped", "metal": "In", "atoms": 3, "substrate": "a free monolayer of MoS₂, with one top S in 16 missing", "series": ["In clusters on a free monolayer of MoS₂, with one top S in 16 missing, by the number of atoms", "Clusters of 3 atoms on a free monolayer of MoS₂, with one top S in 16 missing, by the metal", "Clusters of 3 In atoms, by the substrate"], "slab": "The sheet has the bulk crystal's lattice, and one atom is held so that it can't drift. Its cell has 47 atoms.", "method": "Plane-wave PAW DFT, with a dipole correction, a 2×2 k-mesh and 0.03 eV of Gaussian smearing, from which the energies are extrapolated to none. r²SCAN+rVV10 (cutoff 450 eV) chose the structures. PBEsol (420 eV) and rev-vdW-DF2 (420 eV) relaxed those again wherever they give a value, with no wider search. All are on r²SCAN+rVV10's lattice. In the DFT code each final energy had a search for lower electronic states with collinear spins, which doesn't try every magnetic order. There is no spin–orbit, zero-point or thermal term, and no vibrations were calculated. The free atom is in each method's lowest state, which needn't be the real atom's.", "search": "The learned potentials PET-MAD-S v1.6.0 and PET-OMat-S v1.0.0 (with D3) and a third one relaxed 390 random, grown and altered starts, and any that split or came within 4.3 Å of its periodic image was dropped. r²SCAN+rVV10 at 450 eV on a 1×1 k-mesh shifted off Γ began to relax 17 of their low structures, and went on with 11, of which 5 had the full settings. A potential also chose some of the relaxations' steps, but every structure here ends on DFT's own forces (at most 0.06 eV/Å, or 0.08 in the other relaxed methods).", "definitions": "A cluster is heaped if an atom sits on top of others, or stands over 1.2 Å above one and clearly further from the slab, so an upright one counts. Any other is called flat, and can be tilted, puckered or even three-dimensional. Either may be a saddle. One under which a bond of the slab has parted counts apart, as reacted. Reactions, alloying and defects weren't searched for. But for their difference, the energies are of the lower of flat and heaped, and a positive binding is a gain.", "known_errors": "This method missed our own marks against measurements. In r²SCAN+rVV10, dimers' binding on metals had a median error of 47% (0.09 eV; always guessing the measured median gives 34%), too strong in 6 of 14, with the right sign in 10 of 11 changes over 0.1 eV. Lone atoms' binding, nearly all on metals, had a median error of 26% (0.53 eV; always guessing the measured median gives 15%), too strong in 21 of 26, with the right sign in 48 of 62 changes over 0.1 eV. Whether the flat cluster of six is the lower gave the observed wetting in 50 of 59 pairs, and wrongly said 'wets' in 9 and 'does not wet' in 0, while guessing that metals alone are wetted gets 50. No nitride, silica or passivated face was among these. A search of twice the effort from another seed, on 25 random pairs of this sort, ended over 0.1 eV lower for 8 of 129 structures and as much higher for 1 (by at most 1.2 eV, or 11% of that one's binding against free atoms). It found 6 forms that the first hadn't, and missed 3. With a denser mesh (and a metal one layer thicker) or a wider sheet, the binding per atom of 12 clusters of four against free atoms moved by at most 0.09 eV (2%). Heaped less flat moved by at most 0.11 eV (10% of its mean size), but for one case whose new search missed the lowest heap, by 2.0 eV.", "doubts": ["The lone adatom sits in the cell's one vacancy, so a binding against lone adatoms or smaller clusters sets one cluster on one vacancy against parts that each have their own. It's far weaker than the binding of an atom that arrives over the perfect sheet, and a negative value doesn't mean that the atoms repel.", "Some of these results are doubtful; see the notes after them."], "note": "Its flat form's atoms differ in height by 1.7 Å, so that form isn't a level layer.", "energies_eV": {"binding per atom, against lone adatoms": {"r²SCAN+rVV10": -0.26, "PBEsol": -0.14, "rev-vdW-DF2": -0.24}, "binding of the last atom, against a lone adatom": {"r²SCAN+rVV10": -0.44, "PBEsol": -0.18, "rev-vdW-DF2": -0.32}, "binding per atom, against free atoms": {"r²SCAN+rVV10": 2.38, "PBEsol": 2.42, "rev-vdW-DF2": 2.21}}, "agreement_on_the_sign": {"binding per atom, against lone adatoms": "all 3 methods agree"}, "changes_of_form": ["In rev-vdW-DF2 the heaped cluster became flat.", "Of the heaped structures that r²SCAN+rVV10 followed, 5 became flat and 1 fell apart. So the one that is given may be barely stable, or a saddle."], "structures_in_r²SCAN+rVV10": {"surface_cell_ang": [[12.69, 0.0], [-6.35, 10.99]], "flat": {"shape": "planar", "raised_atoms": 0, "distances_between_neighbours_ang": [3.05, 3.05], "each_atom's_nearest_in_the_slab_ang": ["S 2.84, S 2.90", "S 2.84, S 2.90", "Mo 2.88, Mo 2.93, Mo 2.93, S 3.16, S 3.16, S 3.26"], "heights_over_the_clean_slab's_highest_atom_but_H_ang": [2.34, 2.34, 0.64], "largest_move_of_a_slab_atom_but_H_ang": 0.14, "bader_charge_e": 1.18, "atoms'_Hirshfeld_moments_muB": [0.0, 0.0, 0.1], "moment_of_the_cell_muB": 1.0, "highest_filled_and_lowest_empty_level_on_the_mesh_from_the_vacuum_eV": [-4.37, -3.93], "binding_within_the_cluster_lifted_off_and_frozen_eV": 2.99, "binding_of_that_frozen_cluster_to_the_slab_eV": 4.15, "distance_to_its_periodic_image_ang": 8.3, "atoms_from_its_middle_ang": ["In 1.46 1.71 0.57", "In -0.75 -2.12 0.57", "In -0.70 0.41 -1.14"], "nearest_slab_atoms_ang": ["S -2.28 -2.38 -1.82", "S 0.93 3.16 -1.82", "Mo -2.25 1.30 -3.40", "S 0.89 -2.36 -1.80", "S 2.49 0.41 -1.80", "Mo -0.70 -1.48 -3.38", "Mo 0.93 1.34 -3.38", "S -2.22 3.10 -1.81", "S -3.80 0.37 -1.81"]}, "heaped": {"shape": "planar", "raised_atoms": 1, "distances_between_neighbours_ang": [3.08, 3.09, 3.5], "each_atom's_nearest_in_the_slab_ang": ["S 2.74, S 2.87, S 2.92", "S 4.46", "S 2.74, S 2.86, S 2.94"], "heights_over_the_clean_slab's_highest_atom_but_H_ang": [2.11, 4.43, 2.12], "largest_move_of_a_slab_atom_but_H_ang": 0.07, "bader_charge_e": 1.29, "atoms'_Hirshfeld_moments_muB": [0.2, 0.6, 0.2], "moment_of_the_cell_muB": 3.0, "highest_filled_and_lowest_empty_level_on_the_mesh_from_the_vacuum_eV": [-3.86, -3.47], "binding_within_the_cluster_lifted_off_and_frozen_eV": 3.08, "binding_of_that_frozen_cluster_to_the_slab_eV": 1.77, "distance_to_its_periodic_image_ang": 9.2, "atoms_from_its_middle_ang": ["In -1.18 1.34 -0.78", "In 0.59 0.35 1.55", "In 0.59 -1.69 -0.77"], "nearest_slab_atoms_ang": ["S -1.30 3.04 -2.92", "S 1.99 -2.66 -2.92", "S 0.37 0.20 -2.90", "S -2.86 0.20 -2.88", "S -1.24 -2.59 -2.88"]}}, "lone_adatom": {"binding_against_the_free_atom_eV": {"r²SCAN+rVV10": 2.63, "PBEsol": 2.56, "rev-vdW-DF2": 2.46}, "in_r²SCAN+rVV10": {"each_atom's_nearest_in_the_slab_ang": ["S 3.29"], "heights_over_the_clean_slab's_highest_atom_but_H_ang": [1.25], "largest_move_of_a_slab_atom_but_H_ang": 0.1, "bader_charge_e": 0.54, "atoms'_Hirshfeld_moments_muB": [0.0], "moment_of_the_cell_muB": 1.0, "highest_filled_and_lowest_empty_level_on_the_mesh_from_the_vacuum_eV": [-5.15, -4.65]}}, "free_atom's_unpaired_electrons": {"r²SCAN+rVV10": 1.0, "PBEsol": 1.0, "rev-vdW-DF2": 1.0, "HSE06+D3(BJ)": 1.0}, "clean_slab_in_r²SCAN+rVV10": {"band_edges_from_the_vacuum_on_a_3x3_mesh_through_Gamma_eV": [-6.02, -4.85]}, "other_runs": "Those of the lone adatom, the clean slab and the other references are in this pair's record of two atoms, and each smaller cluster's in its own.", "notes_on_the_results": {"doubts": ["Only the flat cluster has an atom in the vacancy, so heaped less flat is largely the vacancy's binding, and not a preference of shape.", "With 3 In, a heaped structure that was about 1.9 eV lower on the rough settings didn't keep that form as it was relaxed further. So the heaped one that is left lies high, and the energies that would rest on it are left out.", "The program questioned the state or energy of the lone adatom in HSE06+D3(BJ) (dispersion_reference_change) and the flat cluster of 2 in HSE06+D3(BJ) (dispersion_reference_change)."]}, "run_times": ["relaxations with a learned potential, and not DFT, 4 runs (50 atoms): 1 to 13 s each on one shared H100.", "search for a cluster's structures on the learned potential PET-MAD-S v1.6.0 (50 atoms): 363 s on 8 vCPUs (AMD EPYC).", "search for a cluster's structures on the learned potential PET-OMat-S v1.0.0 (50 atoms): 184 s on 8 vCPUs (AMD EPYC).", "r²SCAN+rVV10 points of a first look at a cluster, in the DFT code, 7 runs (50 atoms): 43 to 77 s each on 8 vCPUs (AMD EPYC).", "r²SCAN+rVV10 points of a first look at a cluster (first steps chosen on PET-MAD-S v1.6.0, corrected to them), in the DFT code, 3 runs (50 atoms): 56 to 112 s each on 8 vCPUs (AMD EPYC).", "r²SCAN+rVV10 points of a first look at a cluster (first steps chosen on PET-OMat-S v1.0.0, corrected to them), in the DFT code, 7 runs (50 atoms): 56 to 109 s each on 8 vCPUs (AMD EPYC).", "r²SCAN+rVV10 points that relax a cluster (first steps chosen on PET-MAD-S v1.6.0, corrected to them), in the DFT code, 3 runs (50 atoms): 56 to 129 s each on 8 vCPUs (AMD EPYC).", "r²SCAN+rVV10 points that relax a cluster, in the DFT code, 3 runs (50 atoms): 26 to 141 s each on 8 vCPUs (AMD EPYC).", "r²SCAN+rVV10 points that relax a cluster (first steps chosen on PET-OMat-S v1.0.0, corrected to them), in the DFT code, 5 runs (50 atoms): 36 to 1,430 s each on 8 vCPUs (AMD EPYC, AMD EPYC 9755).", "r²SCAN+rVV10 points that relax a cluster, with the search for lower states (first steps chosen on PET-MAD-S v1.6.0, corrected to them), in the DFT code, 2 runs (50 atoms): 167 to 353 s each on 16 vCPUs (AMD EPYC).", "r²SCAN+rVV10 points that relax a cluster, with the search for lower states, in the DFT code, 3 runs (50 atoms): 125 to 1,955 s each on 16 vCPUs (AMD EPYC, Intel Xeon).", "PBEsol points that relax a cluster, with the search for lower states, in the DFT code, 2 runs (50 atoms): 246 to 330 s each on 16 vCPUs (Intel Xeon).", "rev-vdW-DF2 points that relax a cluster, with the search for lower states, in the DFT code, 2 runs (50 atoms): 205 to 584 s each on 16 vCPUs (Intel Xeon).", "r²SCAN+rVV10 single points of a cluster lifted off its slab, with the search for lower states, in the DFT code, 2 runs (3 atoms): 47 to 175 s each on 8 vCPUs (AMD EPYC, AMD EPYC 9755).", "r²SCAN+rVV10 points that relax a cluster, with the search for lower states, in the DFT code (50 atoms): 113 s on one H100."]}